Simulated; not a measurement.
{"series": "Reactions with (CH3)3CNH2 in the gas: protolysis, by its H–(CH3)3CNH, at a precursor's H", "what_changes": "the precursor, which may be a fragment of one or the product of its earlier exchanges, and may never have been made", "about": "These values are gathered from the members' own records, and the series may have further members that aren't given here. A pair of members is compared in the methods that have both. The methods disagree on it if two put it in opposite orders, each by more than any stated margin, and it's otherwise too close to tell if one is within that margin. Signs are counted likewise. A percentage is null where the mean size is within the margin. Agreement between methods doesn't show that they're right.", "quantities": [{"quantity": "the reaction's enthalpy at 298 K, in kJ/mol", "methods_and_checks": ["Single points in def2-TZVPD in PySCF, on ωB97X-D3(BJ) structures (or in a few cases ωB97X-V's) that the learned potential OrbMol-v2 proposed, with harmonic thermal terms. Each is one reaction of free molecules in the gas, which was listed by rule, and the pair may react faster in another way. Against measurements on small molecules, ωB97M-V missed three of our five marks. Its reaction enthalpies are off by 7 kJ/mol on average (8%) in 27 cases with no transition metal, which passed, and by 20 (24%) in 14 with one, which missed. Its 16 rates of abstraction are off threefold on average, which passed. Its 12 other rates are off twentyfold, and their changes between like cases by 106%, which missed. The worst are its only two of transition metals: Ti(NMe2)4 with NH3 is ten million times too slow, for no known reason, and Fe(CO)4 with H2, which changes spin, 20,000 times too fast. Its 20 activation energies are off by 7 kJ/mol (42%), which missed. In that order CCSD(T), which lacks that Ti case, is off by 6%, 16%, elevenfold, eightfold and 21%. Four more cases have no calculated rate. Nearly all the rates are of silanes and germanes, and none is of Mo, W, Ru, Rh or Ir, nor of an exchange between centres, a silylation, an addition to an oxo or a transfer of O."], "members": [{"member": "AlH(CH3)2 + (CH3)3CNH2 → Al((CH3)3CNH)(CH3)2 + H2", "ωB97M-V": -84.8, "PW6B95-D3(BJ)": -85.8, "PBE0-D3(BJ)": -80.4, "r²SCAN-D4": -90.6}, {"member": "GeH4 + (CH3)3CNH2 → GeH3NHC(CH3)3 + H2", "ωB97M-V": 13.9, "PW6B95-D3(BJ)": 13.7, "PBE0-D3(BJ)": 17.0, "r²SCAN-D4": 12.7}, {"member": "MoH2Cp2 + (CH3)3CNH2 → MoH((CH3)3CNH)Cp2 + H2 (Cp is cyclopentadienyl, C5H5)", "ωB97M-V": 71.5, "PW6B95-D3(BJ)": 63.6, "PBE0-D3(BJ)": 75.2, "r²SCAN-D4": 63.5}, {"member": "SiH2Cl2 + (CH3)3CNH2 → SiHCl2NHC(CH3)3 + H2", "ωB97M-V": -67.8, "PW6B95-D3(BJ)": -67.6, "PBE0-D3(BJ)": -63.7, "r²SCAN-D4": -69.2}, {"member": "SiH2I2 + (CH3)3CNH2 → SiHI2NHC(CH3)3 + H2", "ωB97M-V": -61.9, "PW6B95-D3(BJ)": -62.3, "PBE0-D3(BJ)": -58.3, "r²SCAN-D4": -62.3}, {"member": "SiH3N(CH3)2 + (CH3)3CNH2 → SiH2(N(CH3)2)(NHC(CH3)3) + H2", "ωB97M-V": -61.1, "PW6B95-D3(BJ)": -61.1, "PBE0-D3(BJ)": -56.2, "r²SCAN-D4": -62.1}, {"member": "SiHCl3 + (CH3)3CNH2 → SiCl3NHC(CH3)3 + H2", "ωB97M-V": -68.5, "PW6B95-D3(BJ)": -67.8, "PBE0-D3(BJ)": -63.8, "r²SCAN-D4": -68.6}, {"member": "WH2Cp2 + (CH3)3CNH2 → WH((CH3)3CNH)Cp2 + H2 (Cp is cyclopentadienyl, C5H5)", "ωB97M-V": 54.5, "PW6B95-D3(BJ)": 48.5, "PBE0-D3(BJ)": 59.7, "r²SCAN-D4": 50.8}], "agreement": {"margin": 4.0, "all methods": {"on_each_member's_sign": {"agree": 8, "disagree": 0}, "on_each_pair's_order": {"agree": 26, "disagree": 0, "too_close_to_tell": 2}}, "PW6B95-D3(BJ) against ωB97M-V": {"on_each_member's_sign": {"agree": 8, "disagree": 0}, "on_each_pair's_order": {"agree": 26, "disagree": 0, "too_close_to_tell": 2}, "mean_difference": -1.82, "mean_absolute_difference_as_percent_of_the_mean_size": 3.4, "mean_absolute_difference_in_changes_between_members_as_percent_of_their_mean_size": 4.8}, "PBE0-D3(BJ) against ωB97M-V": {"on_each_member's_sign": {"agree": 8, "disagree": 0}, "on_each_pair's_order": {"agree": 26, "disagree": 0, "too_close_to_tell": 2}, "mean_difference": 4.21, "mean_absolute_difference_as_percent_of_the_mean_size": 7.0, "mean_absolute_difference_in_changes_between_members_as_percent_of_their_mean_size": 1.3}, "r²SCAN-D4 against ωB97M-V": {"on_each_member's_sign": {"agree": 8, "disagree": 0}, "on_each_pair's_order": {"agree": 26, "disagree": 0, "too_close_to_tell": 2}, "mean_difference": -2.7, "mean_absolute_difference_as_percent_of_the_mean_size": 4.5, "mean_absolute_difference_in_changes_between_members_as_percent_of_their_mean_size": 4.6}}}, {"quantity": "the enthalpy of the fastest path's highest saddle over the free reactants at 298 K, in kJ/mol", "methods_and_checks": ["Single points in def2-TZVPD in PySCF, on ωB97X-D3(BJ) structures (or in a few cases ωB97X-V's) that the learned potential OrbMol-v2 proposed, with harmonic thermal terms. Each is one reaction of free molecules in the gas, which was listed by rule, and the pair may react faster in another way. Against measurements on small molecules, ωB97M-V missed three of our five marks. Its reaction enthalpies are off by 7 kJ/mol on average (8%) in 27 cases with no transition metal, which passed, and by 20 (24%) in 14 with one, which missed. Its 16 rates of abstraction are off threefold on average, which passed. Its 12 other rates are off twentyfold, and their changes between like cases by 106%, which missed. The worst are its only two of transition metals: Ti(NMe2)4 with NH3 is ten million times too slow, for no known reason, and Fe(CO)4 with H2, which changes spin, 20,000 times too fast. Its 20 activation energies are off by 7 kJ/mol (42%), which missed. In that order CCSD(T), which lacks that Ti case, is off by 6%, 16%, elevenfold, eightfold and 21%. Four more cases have no calculated rate. Nearly all the rates are of silanes and germanes, and none is of Mo, W, Ru, Rh or Ir, nor of an exchange between centres, a silylation, an addition to an oxo or a transfer of O."], "members": [{"member": "AlH(CH3)2 + (CH3)3CNH2 → Al((CH3)3CNH)(CH3)2 + H2", "ωB97M-V": 1.0, "PW6B95-D3(BJ)": -2.2, "PBE0-D3(BJ)": -12.2, "r²SCAN-D4": -21.1}, {"member": "GeH4 + (CH3)3CNH2 → GeH3NHC(CH3)3 + H2", "ωB97M-V": 194.0, "PW6B95-D3(BJ)": 192.9, "PBE0-D3(BJ)": 180.1, "r²SCAN-D4": 179.9}, {"member": "MoH2Cp2 + (CH3)3CNH2 → MoH((CH3)3CNH)Cp2 + H2 (Cp is cyclopentadienyl, C5H5)", "ωB97M-V": 275.3, "PW6B95-D3(BJ)": 271.4, "PBE0-D3(BJ)": 270.9, "r²SCAN-D4": 264.6}, {"member": "SiH2Cl2 + (CH3)3CNH2 → SiHCl2NHC(CH3)3 + H2", "ωB97M-V": 128.8, "PW6B95-D3(BJ)": 126.8, "PBE0-D3(BJ)": 113.8, "r²SCAN-D4": 113.7}, {"member": "SiH2I2 + (CH3)3CNH2 → SiHI2NHC(CH3)3 + H2", "ωB97M-V": 131.6, "PW6B95-D3(BJ)": 126.4, "PBE0-D3(BJ)": 115.9, "r²SCAN-D4": 118.3}, {"member": "SiH3N(CH3)2 + (CH3)3CNH2 → SiH2(N(CH3)2)(NHC(CH3)3) + H2", "ωB97M-V": 133.2, "PW6B95-D3(BJ)": 130.5, "PBE0-D3(BJ)": 119.3, "r²SCAN-D4": 118.4}, {"member": "SiHCl3 + (CH3)3CNH2 → SiCl3NHC(CH3)3 + H2", "ωB97M-V": 139.4, "PW6B95-D3(BJ)": 136.4, "PBE0-D3(BJ)": 124.1, "r²SCAN-D4": 124.7}, {"member": "WH2Cp2 + (CH3)3CNH2 → WH((CH3)3CNH)Cp2 + H2 (Cp is cyclopentadienyl, C5H5)", "ωB97M-V": 267.6, "PW6B95-D3(BJ)": 264.3, "PBE0-D3(BJ)": 262.3, "r²SCAN-D4": 258.0}], "agreement": {"margin": 4.0, "all methods": {"on_each_member's_sign": {"agree": 7, "disagree": 0, "too_close_to_tell": 1}, "on_each_pair's_order": {"agree": 25, "disagree": 0, "too_close_to_tell": 3}}, "PW6B95-D3(BJ) against ωB97M-V": {"on_each_member's_sign": {"agree": 7, "disagree": 0, "too_close_to_tell": 1}, "on_each_pair's_order": {"agree": 25, "disagree": 0, "too_close_to_tell": 3}, "mean_difference": -3.05, "mean_absolute_difference_as_percent_of_the_mean_size": 1.9, "mean_absolute_difference_in_changes_between_members_as_percent_of_their_mean_size": 1.4}, "PBE0-D3(BJ) against ωB97M-V": {"on_each_member's_sign": {"agree": 7, "disagree": 0, "too_close_to_tell": 1}, "on_each_pair's_order": {"agree": 26, "disagree": 0, "too_close_to_tell": 2}, "mean_difference": -12.1, "mean_absolute_difference_as_percent_of_the_mean_size": 7.6, "mean_absolute_difference_in_changes_between_members_as_percent_of_their_mean_size": 4.8}, "r²SCAN-D4 against ωB97M-V": {"on_each_member's_sign": {"agree": 7, "disagree": 0, "too_close_to_tell": 1}, "on_each_pair's_order": {"agree": 26, "disagree": 0, "too_close_to_tell": 2}, "mean_difference": -14.3, "mean_absolute_difference_as_percent_of_the_mean_size": 9.0, "mean_absolute_difference_in_changes_between_members_as_percent_of_their_mean_size": 4.1}}}]}